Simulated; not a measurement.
{"property": "local vibrational modes of a defect", "host": "α-Al₂O₃", "formula": "Al2O3", "defect": "N on a site of O paired with Si on a site of Al", "symbol": "N_O–Si_Al", "charge": "0", "space_group_of_the_host": "R-3c", "series": ["Local modes of N on a site of O paired with another defect, in α-Al₂O₃", "Local modes of N_O–Si_Al in α-Al₂O₃, by charge", "Local modes of N_O–Si_Al(0) across hosts"], "method": "Every value is calculated by DFT, and not measured, in the plane-wave PAW program VASP 6.6.1, and is in the meta-GGA r²SCAN unless it's under another method's name. The cell has 80 sites, on the lattice of r²SCAN in our DFT code, with one mean-value k-point, a cutoff of 500 eV and the PAW files Al, N_GW_new, O_GW_new and Si. Each run began with a rough one in PBEsol. The form and spin that it starts from were the lowest at this charge in HSE06, in a search of many sites, shapes and spins in our DFT code, on an earlier build, in which this charge is stable for some Fermi levels. That leaves out states whose carrier spreads into the host's bands. Such a search misses a lower form in about 4% of cases. r²SCAN relaxed that start, and moved each light atom (N#2 and Si#1) by ±0.02 Å along three axes. The other force constants began as the perfect supercell's in r²SCAN, with guessed springs for new bonds. Those that a local mode needs were then calculated, by further moves along it, until at least 95% of it lay along calculated moves. That analysis is by our own code. To compare methods, the screened hybrid HSE06 and the GGAs PBEsol and RPBE were each set to relax the defect in that cell, and to move it there along the highest of those modes, up to three (only the highest of a degenerate set), allowing for a small change in their shape. All keep that one lattice. Each method's own would change its values. There is no dispersion term, spin–orbit coupling, temperature or zero-point expansion of the lattice.", "lab_check": "For modes of heavier atoms, r²SCAN passed a check against 45 measured lines in semiconductors, with none in an oxide. It found no mode for one. Its harmonic values of the rest were 2.0% off on average and 9% at worst, and its changes between defects in one host were 8% off, with the right sign in 269 of the 270 that were over 3%. HSE06 was about 2% off, and PBEsol and RPBE 3 to 4% too low. Over both H and heavier atoms, 45 isotope shifts were 4.6% off. Most of the measured lines were read in abstracts, reviews and tables, and no mode in a gap of the host's bands was among them.", "known_error": "In 95 defects in oxides, nitrides and other crystals with wide gaps, a cell of about twice this size changed local modes by 0.5% on average and 2.6% at most, but for one that relaxed otherwise. A 2×2×2 k-mesh changed those of about 120 defects by 0.2% on average and 3% at most. Harder PAW files at 950 eV changed 115 defects' modes by 0.5% on average and 7% at most. Moving every atom changed three defects' by at most 0.2%. A mode near a band's edge can count as local in one cell and not in another, and one can be missed if it's weakly localised, above all in a gap, or if it lies mostly on a displaced neighbour. Under 1,000 cm⁻¹ HSE06's values, which come from its forces, are now and then rough. ", "definitions": "A local mode here lies outside the perfect crystal's phonon bands (over 1% above their top, or in a gap and 2.5% clear of them), and has at least 30% of its kinetic energy on the light atoms and their neighbours. The defect's other atoms may have modes of their own, which are given apart, and only where they were calculated and lie over 2% above the bands. The point group is that of the atoms within about 3 Å of the defect, to 0.05 Å. Modes that it makes degenerate are given as one, at their mean, since the cell's shape and its k-points can split them, and can lower the point group too. Wavenumbers are harmonic unless they're called anharmonic, and are for each element's commonest isotope. Whether a mode shows in infrared absorption or Raman scattering isn't calculated. A light atom's force constants and own wavenumbers are with every other atom held, along its three principal axes, and aren't lines of a spectrum. Its quartiles are those of the wavenumbers among which its kinetic energy along that axis is shared once all atoms move. Inside the host's bands these are rough, since they rest mostly on the perfect crystal's force constants, and are no sharp lines. A small v is a vacancy.", "structure_in_r²SCAN": {"shape": "One Si lies on a 6-fold site of Al, with 1 N at 1.72 Å and 5 O at 1.79 to 1.97 Å. One N lies on a 4-fold site of O, with 1 Si at 1.72 Å and 3 Al at 1.86 to 1.96 Å. Those two atoms are 1.72 Å apart.", "point_group": "C1", "atoms_Å": {"Si#1": "0.000 0.000 0.000", "N#2": "1.527 0.109 -0.788", "O#3": "-0.940 1.313 -0.771", "O#4": "-0.777 -1.417 -0.770", "Al#5": "2.299 -1.360 -1.625", "Al#6": "2.309 1.338 0.476", "O#7": "0.628 1.236 1.343", "O#8": "0.642 -1.246 1.333", "Al#9": "2.286 1.329 -2.115", "O#10": "-1.478 -0.019 1.304"}, "largest_force_left_eV/Å": 0.009}, "electrons_in_r²SCAN": {"net_spin_μB": 0, "least_gap_within_one_spin_at_the_k_point_eV": 6.6, "energies_of_other_net_spins_above_it_unrelaxed_eV": {"2 μB": 7.04}}, "top_of_the_host's_phonon_bands_in_r²SCAN": "877 cm⁻¹, from the force constants of a perfect cell of 190 sites. Those lack the long-range field of the longest longitudinal optical waves, which may lie higher, or in a gap. Without that field a gap among the optical bands can also close, and a mode in it then isn't listed.", "local_modes": [{"r²SCAN_wavenumber_cm⁻¹": 968, "degeneracy": 1, "lies": "10% above the host's phonon bands", "motion": "It mainly stretches Si#1–N#2.", "shares_of_its_kinetic_energy": {"N#2": 0.74, "Si#1": 0.11}, "moves_for_a_longest_of_1": {"Si#1": "-0.23 0.00 0.15", "N#2": "0.77 -0.15 -0.62", "O#3": "-0.02 0.04 -0.04", "O#4": "0.00 -0.03 -0.04", "Al#5": "-0.06 0.05 0.06", "Al#6": "-0.03 0.03 0.05", "O#7": "-0.01 0.08 0.08", "O#8": "0.03 -0.06 0.04", "O#10": "-0.05 -0.01 0.03"}, "changes_of_bonds_with_those_moves": {"Si#1–N#2": 1.23, "N#2–Al#5": -0.82, "N#2–Al#6": 0.23, "N#2–Al#9": -0.65, "Si#1–O#10": -0.22}, "direction_of_N#2's_move": "52° from the c axis", "isotopes_in_r²SCAN": [{"change": "¹⁵N in place of ¹⁴N at N#2", "wavenumber_cm⁻¹": 945, "shift_cm⁻¹": -23.6}, {"change": "³⁰Si in place of ²⁸Si at Si#1", "wavenumber_cm⁻¹": 965, "shift_cm⁻¹": -3.5}], "by_method_cm⁻¹": {"r²SCAN": 968, "HSE06": 967, "PBEsol": 953, "RPBE": 964}, "methods'_range_as_%_of_their_mean": 1.6}], "light_atoms_in_r²SCAN": [{"atom": "N#2", "neighbours_Å": {"Si#1": 1.721, "Al#5": 1.858, "Al#6": 1.929, "Al#9": 1.956}, "principal_axes": [{"axis": "0.76 -0.19 -0.62", "force_constant_eV/Å²": 39.8, "own_wavenumber_cm⁻¹": 879, "quartiles_cm⁻¹": [830, 970, 970]}, {"axis": "0.37 0.91 0.17", "force_constant_eV/Å²": 28.2, "own_wavenumber_cm⁻¹": 740, "quartiles_cm⁻¹": [650, 790, 860]}, {"axis": "0.54 -0.36 0.76", "force_constant_eV/Å²": 16.3, "own_wavenumber_cm⁻¹": 563, "quartiles_cm⁻¹": [460, 550, 650]}]}, {"atom": "Si#1", "neighbours_Å": {"N#2": 1.721, "O#3": 1.79, "O#4": 1.79, "O#7": 1.93, "O#8": 1.935, "O#10": 1.971}, "principal_axes": [{"axis": "-0.94 -0.11 0.32", "force_constant_eV/Å²": 33.9, "own_wavenumber_cm⁻¹": 574, "quartiles_cm⁻¹": [320, 510, 670]}, {"axis": "-0.10 0.99 0.05", "force_constant_eV/Å²": 24.4, "own_wavenumber_cm⁻¹": 487, "quartiles_cm⁻¹": [310, 440, 560]}, {"axis": "-0.32 0.01 -0.95", "force_constant_eV/Å²": 21.3, "own_wavenumber_cm⁻¹": 455, "quartiles_cm⁻¹": [310, 380, 520]}]}], "bonds_by_method_Å": {"Si#1–N#2": {"r²SCAN": 1.721, "HSE06": 1.725, "PBEsol": 1.727, "RPBE": 1.724}}, "host_crystal": {"primitive_cell_Å": ["-4.7596 0.0000 0.0000", "2.3798 -4.1219 0.0000", "-2.3798 1.3740 4.3321"], "supercell_matrices": {"80 sites": [[-2, -2, 0], [-2, 0, 0], [0, 0, -2]]}}, "run_times": ["r²SCAN relaxation, force constants and local modes, in VASP, in the small cell (80 atoms): 1,459 s on 16 vCPUs (Intel Xeon).", "HSE06 relaxation and displacements, in VASP, in the small cell (80 atoms): 859 s on 16 vCPUs (AMD EPYC).", "PBEsol relaxation and displacements, in VASP, in the small cell (80 atoms): 147 s on 16 vCPUs (AMD EPYC).", "RPBE relaxation and displacements, in VASP, in the small cell (80 atoms): 120 s on 16 vCPUs (AMD EPYC).", "r²SCAN single point at another spin, in VASP, in the small cell (80 atoms): 127 s on 16 vCPUs (AMD EPYC)."]}